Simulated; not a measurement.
{"formula": "FePd3Pt2", "space_group": "Cmmm", "property": "orbital make-up of the electronic states", "method": {"name": "r²SCAN, with Löwdin's projections of the states", "program": "our DFT code", "known_error": "In our tests on 61 crystals, our DFT code and VASP agreed within 0.05 eV on a centre and 1 point on a share nine times in ten, but another choice of orbitals often changes a share by 10 to 60% of itself, and typically moves a centre by 0.1 eV, or by 0.3 for an early metal's d and 0.7 for a metal's p."}, "notes": ["Our DFT code projects the states on free atoms' orbitals, made orthogonal by Löwdin's method, and our own script averages over energy, so counts and shares are approximate.", "A shell's centre is the mean energy of the middle 80% of its filled states, over all its element's atoms, and its marks are the means around their 10% and 90% points. Its count includes its share of the bonds, so a formally empty shell has one too.", "Energies are from the Fermi level, and states are counted down to −12 eV. A shell may have gaps between its marks, so its centre is a mean and needn't be a level. Weight in a distant band can pull a mark far out, and the centre too.", "Densities of states are of both spins, and are converged to about 5%, except beside narrow peaks and in dips. Those at the Fermi level are averaged over about 0.1 eV, so beside a steep edge they take in its tail.", "The rest of the states lies in shells that aren't named, such as most elements' outer s, or in no orbital, as between the atoms. Most metals' empty p shells aren't projected on, so their neighbours' counts and shares take in part of that weight.", "These states are calculated without spin–orbit coupling, which would split Pt 5d.", "The remaining notes are on the crystal's structure and ground state.", "r²SCAN can give a metal moments that are too large, or that the real one lacks, and can choose the wrong order."], "values": {"filled_shells": {"Fe 3d": {"electrons_per_atom": 6.3, "centre_eV": -4.09, "lower_mark_eV": -5.7, "upper_mark_eV": -1.4}, "Pd 4d": {"electrons_per_atom": 9.3, "centre_eV": -3.01, "lower_mark_eV": -5.4, "upper_mark_eV": -0.9}, "Pt 5d": {"electrons_per_atom": 9.0, "centre_eV": -3.16, "lower_mark_eV": -5.5, "upper_mark_eV": -0.8}}, "states_at_the_fermi_level_per_eV_per_atom": 0.71, "mean_states_per_eV_per_atom_in_ranges_from_the_fermi_level": {"−1.5 to 0 eV": 1.27, "−0.3 to 0 eV": 0.82, "0 to 0.3 eV": 0.64, "0 to 1.5 eV": 0.75}, "shares_at_the_fermi_level_percent": {"Pd 4d": 45, "Pt 5d": 33, "Fe 3d": 10, "the rest": 13}, "states_at_the_fermi_level_per_eV_per_atom_of_its_element": {"Fe 3d": 0.41, "Pd 4d": 0.64, "Pt 5d": 0.69}}, "structure": {"cell": {"a": 3.889, "b": 11.56, "c": 3.912}, "sites": [["Fe", "2a", 0, 0, 0], ["Pd", "2c", 0.5, 0, 0.5], ["Pd", "4i", 0, 0.338, 0], ["Pt", "4j", 0, 0.1633, 0.5]], "relaxed_in": "r²SCAN", "starting_structure": "a guess, made by putting other elements into another crystal's structure, and relaxing or resizing it with learned potentials"}, "ground_state": {"method": "r²SCAN", "program": "our DFT code", "energy_above_hull_meV_per_atom": 0, "magnetic_order": "ferromagnetic"}, "notes_on_the_results": {"notes": ["Within 1.5 eV of the Fermi level the density of states, per eV and atom and averaged over about 0.1 eV, is highest (1.83) at −1.30 eV. Within 1.5 eV of the Fermi level it is lowest (0.33) at the upper end of that range."]}, "run_times": {"this_property": ["Our DFT code, r²SCAN single point with density of states (6 atoms, 900 k-points, 5,508-point k-mesh for the density of states, spin-polarised): 52 s on 16 vCPUs (AMD EPYC)."]}}